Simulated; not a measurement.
{"series": "Competing phases: perovskite BaTiO₃ with 1 M for Ba and 1 Zr for Ti in 8 formula units, with its cations in a quasi-random order, stress-free", "what_changes": "M", "about": "These values are gathered from the members' own records, and the series may have further members that aren't given here. A pair of members is compared in the methods that have both. The methods disagree on it if two put it in opposite orders, each by more than any stated margin, and it's otherwise too close to tell if one is within that margin. Signs are counted likewise. A percentage is null where the mean size is within the margin. Agreement between methods doesn't show that they're right.", "quantities": [{"quantity": "its energy over the compounds into which it could split, in meV per formula unit", "methods_and_checks": ["DFT in VASP at 0 K, in small ordered cells, from structures that the learned potential PET-MAD proposed. Each functional has its own relaxations, but for HSE06, which is on the r²SCAN+rVV10 structures. For such cells it has no check against measurements. A doped cell is one arrangement in one shape of cell, either of which can decide the sign of a change."], "members": [{"member": "Ca", "r²SCAN+rVV10": 52.6, "PBEsol": 54.2, "LDA": 70.3, "HSE06": 36.6}, {"member": "Sr", "r²SCAN+rVV10": -7.7, "PBEsol": 0.9, "LDA": 7.9, "HSE06": -13.0}], "agreement": {"margin": 1.5, "all methods": {"on_each_member's_sign": {"agree": 1, "disagree": 1}, "on_each_pair's_order": {"agree": 1, "disagree": 0}}, "PBEsol against r²SCAN+rVV10": {"on_each_member's_sign": {"agree": 1, "disagree": 0, "too_close_to_tell": 1}, "on_each_pair's_order": {"agree": 1, "disagree": 0}, "mean_difference": 5.1, "mean_absolute_difference_as_percent_of_the_mean_size": 16.9, "mean_absolute_difference_in_changes_between_members_as_percent_of_their_mean_size": 11.6}, "LDA against r²SCAN+rVV10": {"on_each_member's_sign": {"agree": 1, "disagree": 1}, "on_each_pair's_order": {"agree": 1, "disagree": 0}, "mean_difference": 16.6, "mean_absolute_difference_as_percent_of_the_mean_size": 55.2, "mean_absolute_difference_in_changes_between_members_as_percent_of_their_mean_size": 3.5}, "HSE06 against r²SCAN+rVV10": {"on_each_member's_sign": {"agree": 2, "disagree": 0}, "on_each_pair's_order": {"agree": 1, "disagree": 0}, "mean_difference": -10.7, "mean_absolute_difference_as_percent_of_the_mean_size": 35.3, "mean_absolute_difference_in_changes_between_members_as_percent_of_their_mean_size": 17.7}}}]}